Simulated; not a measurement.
{"material": "P6₃/mmc Ti₂AlN(0001) on R-3m CaCN₂(01-12)", "family": "metals on semiconductors and insulators", "design": {"substrate": "CaCN2", "film": "Ti2AlN", "fit": 1}, "method": "One abrupt interface between two stoichiometric slabs in vacuum, at 0 K, with the film strained to the substrate. Indices are on the axes of each space group's standard setting. Each crystal was relaxed beforehand in r²SCAN+rVV10 in VASP. The learned potential PET-MAD ranked its faces and endings, and with D3 chose the arrangement, and but for magnetic metals and some other magnets set the film's thinning and inner displacements and each slab's far face, which DFT holds as they are. r²SCAN+rVV10 in our DFT code (PAW, 480 eV, dipole correction) relaxed up to 6 Å on each side of the interface, and the same atoms of each slab alone, for up to three pairs of endings. The values are those of the pair with the highest work of separation less the cost of its two cuts, which is the potential's less what the bare slabs gain in DFT. Band edges are those of the unstrained bulk crystals in HSE06, plus any spin–orbit shift from r²SCAN in VASP, lined up by the atoms' potentials in each slab's middle, and followed to the interface along any field there.", "check_against_measurements": {"summary": "The barriers were compared with published measurements on 249 pairs, whatever face was measured and with a pair's two barriers related by its measured gap, and were 0.45 eV off for electrons and 0.53 for holes (root mean square), with the largest misses on wide gaps. Their differences between two substrates under one metal beat predicting none, though for electrons only narrowly without the gaps of over 5 eV, but those between two metals on one substrate didn't: they were 0.44 eV off against 0.38, though 70% of those measured at 0.2 eV or more had the right sign. The works were compared with those of 62 pairs, mostly from liquid drops on ceramics or glass and then raised by 28% (the median by which the solid metals' calculated surface energies exceed their liquids' measured surface tensions), and were 0.76 J/m² too high on average, most of all on nitrides, SiC and diamond, and their differences were worse than predicting none (1.04 against 0.54 J/m²). The dipole is unchecked. Where two metals' barriers were calculated to differ by 0.65 eV or more, the measured difference was typically a third of that, so a ranking of metals is the calculation's, and may not hold in real contacts. The 25 electron barriers that were calculated at 0.6 eV or less, with 1.5 eV or more for holes, were 0.5 eV too low on average. About a fifth of the library was added after this comparison: most of its magnets, ordered alloys and semimetals, every crystal of over 24 atoms, and those with Pr, Nd or a noble gas. Eleven electron barriers with those metals, seven of them Cr's, were then 0.77 eV off, or 0.43 without Cr on BN, which was 2.2 eV too low. Three more were stopped unfinished.", "properties": {"electron barrier": {"bar": "missed, with an error in a change of substrate of 0.63 eV, against a bar of 0.40 and 1.31 for predicting no change", "least_change_taken_as_resolved": "0.65 eV"}, "hole barrier": {"bar": "missed, with an error in a change of substrate of 0.80 eV, against a bar of 0.40 and 1.71 for predicting no change", "least_change_taken_as_resolved": "0.8 eV"}}, "failed": {"a barrier's change between two metals on one substrate": "an error of 0.44 eV, against a bar of 0.40 and 0.38 for predicting no change", "work of separation": "an error in a change of 1.04 J/m², against a bar of 0.45 and 0.54 for predicting no change"}}, "known_limit": "Against measurements of liquid metals on crystals with a gap, this method's works of separation did worse than predicting no change. They are those of ideal, clean faces, and can be many times the measured ones, above all on diamond, SiC and nitrides. Our DFT code often warns that a k-mesh, which is shifted off Γ, lacks the crystal's symmetry. For 107 bulk crystals with that warning, the HSE06 gaps were within 0.1 eV of VASP's. Its effect on the slabs is untested.", "warnings": ["Nothing tests how far the two crystals would react in time, or whether this interface could be grown. Other faces, endings or oxygen contents can give very different values."], "caution": "Some of these results are doubtful; see the notes after them.", "substrate": {"formula": "CaCN2", "space_group": "R-3m", "lattice_lengths_A": [3.667, 3.667, 14.834], "face": "(01-12)", "cells_in_the_ending": 1, "outer_planes_before_relaxing": "N, CaC at 0.5 Å, N at 1.0 Å, N at 2.9 Å", "on_the_relaxed_bare_face": "each element's outermost atom lies at a depth of 0.0 Å for N, 0.4 Å for C and 0.4 Å for Ca", "hse06_gap_eV": 4.85, "r2scan_rvv10_gap_without_spin_orbit_coupling_eV": 3.92, "spin_orbit_coupling_included": false, "bare_ionisation_energy_eV": 5.4, "bare_electron_affinity_eV": 0.55}, "film": {"formula": "Ti2AlN", "space_group": "P6_3/mmc", "lattice_lengths_A": [2.975, 2.975, 13.605], "face": "(0001)", "cells_in_the_ending": 1, "outer_planes_before_relaxing": "Ti, N at 1.2 Å, Ti at 2.3 Å", "on_the_relaxed_bare_face": "each element's outermost atom lies at a depth of 0.0 Å for Ti, 1.1 Å for N and 4.5 Å for Al", "note": "The lattice lengths are the unstrained crystal's, and the bare levels the strained film's.", "bare_work_function_eV": 4.91}, "fit": "10 cells of Ti₂AlN(0001) on 4 of CaCN₂(01-12), with [1-100] along [01-1-1], in 78.9 Å² and 192 atoms; the film is strained by +4.4% and −1.4% in the plane and −0.7% along its normal", "values": {"electron_barrier_eV": 1.68, "hole_barrier_eV": 3.17, "work_of_separation_J_per_m2": 1.53, "shortest_distance_across_A": 2.1, "interface_dipole_eV": 2.68}, "standard_errors": {}, "definitions": {"electron_barrier_eV": "The substrate's conduction edge less the Fermi level.", "hole_barrier_eV": "The Fermi level less the substrate's valence edge.", "work_of_separation_J_per_m2": "The energy to part the interface into two relaxed slabs, with the film still strained.", "shortest_distance_across_A": "The shortest distance between an atom of the substrate and one of the film.", "interface_dipole_eV": "How far joining raises the film's levels against the substrate's, from where a common vacuum level puts them."}, "search": ["the learned potential PET-MAD, with D3's dispersion, relaxed 32 placings of 2 pairs of endings, and has a work of separation of 1.95 J/m² for this one", "CaCN₂ ends, before relaxing and in one cell of its face, in N, CaC at 0.5 Å, N at 1.0 Å, N at 2.9 Å", "Ti₂AlN ends, before relaxing and in one cell of its face, in Ti, N at 1.2 Å, Ti at 2.3 Å"], "other_endings": ["in the same DFT with Ti₂AlN ending in Al, Ti at 2.2 Å, which ranks 0.83 J/m² behind: electron barrier 1.19 eV, hole barrier 3.66 eV, dipole +2.40 eV and work of separation 0.69 J/m², with a bare work function of 4.14 eV for Ti₂AlN and Al–N nearest across (its joined cell's furthest atom, of N, moved 0.59 Å)"], "bonding": "shortest distance across 2.10 Å (Ti–N, the film's atom first); contacts within 1.17 times their covalent radii and 0.7 Å of both atoms' shortest: Ti–N 12.7 per nm² at 2.10–2.51 Å, Ti–C 6.3 per nm² at 2.13–2.75 Å, Ti–Ca 2.5 per nm² at 3.04–3.28 Å", "structure": {"cell_A": [[0.0, 5.379, 0.0], [-14.668, 0.0, 0.0], [0.0, 0.0, 46.08]], "symbols": "N Ca C N N Ca C N N Ca C N N Ca C N N Ca C N N Ca C N N Ca C N N Ca C N N Ca C N N Ca C N N Ca C N N Ca C N N Ca C N N Ca C N N Ca C N N Ca C N N Ca C N N Ca C N N Ca C N N Ca C N N Ca C N N Ca C N N Ca C N N Ca C N N Ca C N N Ca C N N Ca C N N Ca C N Al Ti N Ti Al Ti N Ti Al Ti N Ti Al Ti N Ti Al Ti N Ti Al Ti N Ti Al Ti N Ti Al Ti N Ti Al Ti N Ti Al Ti N Ti Al Ti N Ti Al Ti N Ti Al Ti N Ti Al Ti N Ti Al Ti N Ti Al Ti N Ti Al Ti N Ti Al Ti N Ti Al Ti N Ti Al Ti N Ti", "substrate_atoms": 112, "positions_from_the_learned_potential_A": [[-9.17, 1.68, 7.1], [-11.0, 3.15, 7.54], [-9.16, 0.52, 7.46], [-9.16, 4.72, 7.85], [-11.0, 2.97, 9.94], [-9.17, 4.52, 10.36], [-11.0, 1.83, 10.4], [-7.33, 0.7, 10.86], [-9.17, 4.2, 12.82], [-11.0, 0.38, 13.3], [-9.17, 3.07, 13.3], [-9.17, 1.94, 13.79], [-11.0, 0.07, 15.74], [-9.17, 1.63, 16.22], [-11.0, 4.32, 16.22], [-7.33, 3.19, 16.71], [-9.17, 1.32, 18.66], [-11.0, 2.88, 19.14], [-9.17, 0.19, 19.14], [-9.17, 4.44, 19.63], [-11.0, 2.64, 21.63], [-9.14, 4.16, 22.1], [-10.99, 1.52, 22.11], [-7.24, 0.33, 22.57], [-9.06, 3.98, 24.49], [-10.79, 0.18, 24.95], [-8.82, 3.72, 25.72], [-8.56, 2.58, 26.45], [-5.5, 1.68, 7.1], [-7.33, 3.15, 7.54], [-5.5, 0.52, 7.46], [-5.5, 4.72, 7.85], [-7.33, 2.97, 9.94], [-5.5, 4.52, 10.36], [-7.33, 1.83, 10.4], [-3.67, 0.7, 10.86], [-5.5, 4.2, 12.82], [-7.33, 0.38, 13.3], [-5.5, 3.07, 13.3], [-5.5, 1.94, 13.79], [-7.33, 0.07, 15.74], [-5.5, 1.63, 16.22], [-7.33, 4.32, 16.22], [-3.67, 3.19, 16.71], [-5.5, 1.32, 18.66], [-7.33, 2.88, 19.14], [-5.5, 0.19, 19.14], [-5.5, 4.44, 19.63], [-7.3, 2.6, 21.63], [-5.51, 4.15, 21.96], [-7.27, 1.47, 22.09], [-3.75, 0.33, 22.61], [-5.61, 4.02, 25.52], [-7.28, 0.28, 24.95], [-5.5, 2.89, 26.18], [-5.51, 1.57, 26.01], [-1.83, 1.68, 7.1], [-3.66, 3.15, 7.54], [-1.83, 0.52, 7.46], [-1.83, 4.72, 7.85], [-3.67, 2.97, 9.94], [-1.83, 4.52, 10.36], [-3.67, 1.83, 10.4], [-14.67, 0.7, 10.86], [-1.83, 4.2, 12.82], [-3.67, 0.38, 13.3], [-1.83, 3.07, 13.3], [-1.83, 1.94, 13.79], [-3.67, 0.07, 15.74], [-1.83, 1.63, 16.22], [-3.67, 4.32, 16.22], [-0.0, 3.19, 16.71], [-1.83, 1.32, 18.66], [-3.67, 2.88, 19.14], [-1.83, 0.19, 19.14], [-1.83, 4.44, 19.63], [-3.69, 2.59, 21.66], [-1.86, 4.18, 22.01], [-3.72, 1.46, 22.12], [-0.02, 0.36, 22.63], [-2.01, 3.83, 24.51], [-3.8, 0.1, 24.98], [-1.95, 2.77, 25.1], [-1.89, 1.66, 25.66], [-12.83, 1.68, 7.1], [-14.66, 3.15, 7.54], [-12.83, 0.52, 7.46], [-12.83, 4.72, 7.85], [-0.0, 2.97, 9.94], [-12.83, 4.52, 10.36], [-14.67, 1.83, 10.4], [-11.0, 0.7, 10.86], [-12.83, 4.2, 12.82], [0.0, 0.38, 13.3], [-12.83, 3.07, 13.3], [-12.83, 1.94, 13.79], [-14.67, 0.07, 15.74], [-12.83, 1.63, 16.22], [0.0, 4.32, 16.22], [-11.0, 3.19, 16.71], [-12.83, 1.32, 18.66], [0.0, 2.88, 19.14], [-12.83, 0.19, 19.14], [-12.83, 4.44, 19.63], [-0.01, 2.62, 21.67], [-12.81, 4.19, 22.03], [-0.02, 1.49, 22.15], [-10.99, 0.4, 22.62], [-12.69, 3.82, 24.52], [-0.1, 5.33, 24.96], [-12.2, 3.22, 25.46], [-11.58, 2.63, 26.39], [-10.02, 5.35, 38.98], [-11.49, 4.42, 36.77], [-10.02, 3.52, 35.61], [-10.02, 5.31, 34.47], [-11.49, 4.4, 32.27], [-10.0, 5.32, 30.05], [-10.02, 3.51, 28.93], [-11.51, 4.36, 27.88], [-12.95, 5.35, 38.98], [-14.42, 4.42, 36.77], [-12.95, 3.52, 35.61], [-12.95, 5.31, 34.47], [-14.42, 4.4, 32.27], [-12.94, 5.3, 30.11], [-12.96, 3.49, 28.97], [-14.44, 4.42, 27.95], [-11.48, 2.67, 38.98], [-12.95, 1.73, 36.77], [-11.49, 0.83, 35.61], [-11.49, 2.62, 34.47], [-12.95, 1.71, 32.27], [-11.48, 2.59, 30.08], [-11.49, 0.82, 28.95], [-12.96, 1.64, 27.8], [-1.22, 5.35, 38.98], [-2.69, 4.42, 36.77], [-1.22, 3.52, 35.61], [-1.22, 5.31, 34.47], [-2.68, 4.4, 32.27], [-1.23, 5.32, 30.11], [-1.22, 3.51, 28.98], [-2.67, 4.45, 27.92], [-14.42, 2.67, 38.98], [-1.22, 1.73, 36.77], [-14.42, 0.83, 35.61], [-14.42, 2.62, 34.47], [-1.22, 1.71, 32.27], [-14.43, 2.59, 30.08], [-14.43, 0.81, 29.0], [-1.2, 1.68, 27.69], [-4.15, 5.35, 38.98], [-5.62, 4.42, 36.77], [-4.15, 3.52, 35.61], [-4.15, 5.31, 34.47], [-5.62, 4.4, 32.27], [-4.17, 5.34, 30.07], [-4.15, 3.54, 28.95], [-5.56, 4.42, 27.65], [-2.68, 2.67, 38.98], [-4.15, 1.73, 36.77], [-2.69, 0.83, 35.61], [-2.69, 2.62, 34.47], [-4.15, 1.71, 32.27], [-2.69, 2.6, 30.05], [-2.69, 0.84, 28.91], [-4.24, 1.76, 27.75], [-7.08, 5.35, 38.98], [-8.55, 4.42, 36.77], [-7.09, 3.52, 35.61], [-7.09, 5.31, 34.47], [-8.55, 4.4, 32.27], [-7.08, 5.34, 30.01], [-7.08, 3.54, 28.9], [-8.58, 4.36, 27.76], [-5.62, 2.67, 38.98], [-7.09, 1.73, 36.77], [-5.62, 0.83, 35.61], [-5.62, 2.62, 34.47], [-7.08, 1.71, 32.27], [-5.63, 2.65, 30.05], [-5.62, 0.87, 28.89], [-7.07, 1.83, 27.69], [-8.55, 2.67, 38.98], [-10.02, 1.73, 36.77], [-8.55, 0.83, 35.61], [-8.55, 2.62, 34.47], [-10.02, 1.71, 32.27], [-8.55, 2.61, 30.06], [-8.55, 0.86, 28.88], [-10.0, 1.76, 27.72]], "relaxed_positions_A": [[-9.17, 1.68, 7.1], [-11.0, 3.15, 7.54], [-9.16, 0.52, 7.46], [-9.16, 4.72, 7.85], [-11.0, 2.97, 9.94], [-9.17, 4.52, 10.36], [-11.0, 1.83, 10.4], [-7.33, 0.7, 10.86], [-9.17, 4.2, 12.82], [-11.0, 0.38, 13.3], [-9.17, 3.07, 13.3], [-9.17, 1.94, 13.79], [-11.0, 0.07, 15.74], [-9.17, 1.63, 16.22], [-11.0, 4.32, 16.22], [-7.33, 3.19, 16.71], [-9.17, 1.32, 18.66], [-11.0, 2.88, 19.14], [-9.17, 0.19, 19.14], [-9.17, 4.44, 19.63], [-11.0, 2.61, 21.54], [-9.15, 4.12, 22.14], [-11.0, 1.48, 22.02], [-7.23, 0.31, 22.49], [-9.06, 3.99, 24.45], [-10.83, 0.19, 24.9], [-8.79, 3.72, 25.68], [-8.59, 2.54, 26.37], [-5.5, 1.68, 7.1], [-7.33, 3.15, 7.54], [-5.5, 0.52, 7.46], [-5.5, 4.72, 7.85], [-7.33, 2.97, 9.94], [-5.5, 4.52, 10.36], [-7.33, 1.83, 10.4], [-3.67, 0.7, 10.86], [-5.5, 4.2, 12.82], [-7.33, 0.38, 13.3], [-5.5, 3.07, 13.3], [-5.5, 1.94, 13.79], [-7.33, 0.07, 15.74], [-5.5, 1.63, 16.22], [-7.33, 4.32, 16.22], [-3.67, 3.19, 16.71], [-5.5, 1.32, 18.66], [-7.33, 2.88, 19.14], [-5.5, 0.19, 19.14], [-5.5, 4.44, 19.63], [-7.3, 2.58, 21.56], [-5.51, 4.1, 22.03], [-7.27, 1.44, 22.02], [-3.73, 0.29, 22.53], [-5.64, 4.04, 25.47], [-7.28, 0.31, 24.93], [-5.42, 2.91, 26.1], [-5.41, 1.6, 25.88], [-1.83, 1.68, 7.1], [-3.66, 3.15, 7.54], [-1.83, 0.52, 7.46], [-1.83, 4.72, 7.85], [-3.67, 2.97, 9.94], [-1.83, 4.52, 10.36], [-3.67, 1.83, 10.4], [-14.67, 0.7, 10.86], [-1.83, 4.2, 12.82], [-3.67, 0.38, 13.3], [-1.83, 3.07, 13.3], [-1.83, 1.94, 13.79], [-3.67, 0.07, 15.74], [-1.83, 1.63, 16.22], [-3.67, 4.32, 16.22], [0.0, 3.19, 16.71], [-1.83, 1.32, 18.66], [-3.67, 2.88, 19.14], [-1.83, 0.19, 19.14], [-1.83, 4.44, 19.63], [-3.68, 2.56, 21.58], [-1.84, 4.14, 22.03], [-3.71, 1.42, 22.05], [0.0, 0.32, 22.62], [-1.98, 3.78, 24.38], [-3.74, 0.07, 24.97], [-1.92, 2.72, 24.99], [-1.89, 1.63, 25.57], [-12.83, 1.68, 7.1], [-14.66, 3.15, 7.54], [-12.83, 0.52, 7.46], [-12.83, 4.72, 7.85], [-0.0, 2.97, 9.94], [-12.83, 4.52, 10.36], [-14.67, 1.83, 10.4], [-11.0, 0.7, 10.86], [-12.83, 4.2, 12.82], [0.0, 0.38, 13.3], [-12.83, 3.07, 13.3], [-12.83, 1.94, 13.79], [-14.67, 0.07, 15.74], [-12.83, 1.63, 16.22], [0.0, 4.32, 16.22], [-11.0, 3.19, 16.71], [-12.83, 1.32, 18.66], [0.0, 2.88, 19.14], [-12.83, 0.19, 19.14], [-12.83, 4.44, 19.63], [-0.01, 2.56, 21.6], [-12.81, 4.14, 22.07], [-0.0, 1.44, 22.11], [-11.0, 0.36, 22.52], [-12.63, 3.8, 24.44], [-0.08, 5.19, 25.02], [-12.21, 3.24, 25.45], [-11.61, 2.6, 26.35], [-10.04, 5.35, 38.98], [-11.51, 4.42, 36.76], [-10.05, 3.52, 35.61], [-10.05, 5.31, 34.46], [-11.51, 4.39, 32.27], [-10.03, 5.34, 30.02], [-10.03, 3.52, 28.89], [-11.54, 4.41, 27.84], [-12.98, 5.35, 38.98], [-14.45, 4.42, 36.76], [-12.98, 3.52, 35.61], [-12.98, 5.31, 34.46], [-14.44, 4.39, 32.27], [-12.96, 5.33, 30.08], [-12.97, 3.5, 28.94], [-14.47, 4.45, 27.95], [-11.51, 2.66, 38.98], [-12.98, 1.73, 36.76], [-11.51, 0.83, 35.61], [-11.51, 2.62, 34.46], [-12.98, 1.7, 32.27], [-11.5, 2.62, 30.06], [-11.51, 0.84, 28.9], [-12.98, 1.72, 27.8], [-1.24, 5.35, 38.98], [-2.71, 4.42, 36.76], [-1.25, 3.52, 35.61], [-1.24, 5.31, 34.46], [-2.71, 4.39, 32.27], [-1.26, 5.36, 30.09], [-1.25, 3.5, 28.95], [-2.69, 4.46, 27.91], [-14.44, 2.66, 38.98], [-1.24, 1.73, 36.76], [-14.45, 0.83, 35.61], [-14.45, 2.62, 34.46], [-1.24, 1.7, 32.27], [-14.45, 2.61, 30.06], [-14.46, 0.85, 28.95], [-1.24, 1.72, 27.66], [-4.18, 5.35, 38.98], [-5.64, 4.42, 36.76], [-4.18, 3.52, 35.61], [-4.18, 5.31, 34.46], [-5.64, 4.39, 32.27], [-4.21, 5.36, 30.05], [-4.19, 3.56, 28.92], [-5.57, 4.44, 27.58], [-2.71, 2.66, 38.98], [-4.18, 1.73, 36.76], [-2.71, 0.83, 35.61], [-2.71, 2.62, 34.46], [-4.18, 1.7, 32.27], [-2.72, 2.61, 30.04], [-2.73, 0.86, 28.87], [-4.27, 1.78, 27.69], [-7.11, 5.35, 38.98], [-8.58, 4.42, 36.76], [-7.11, 3.52, 35.61], [-7.11, 5.31, 34.46], [-8.58, 4.39, 32.27], [-7.11, 5.35, 29.99], [-7.1, 3.56, 28.84], [-8.59, 4.38, 27.7], [-5.64, 2.66, 38.98], [-7.11, 1.73, 36.76], [-5.65, 0.83, 35.61], [-5.65, 2.62, 34.46], [-7.11, 1.7, 32.27], [-5.66, 2.67, 30.03], [-5.64, 0.87, 28.85], [-7.13, 1.8, 27.69], [-8.58, 2.66, 38.98], [-10.05, 1.73, 36.76], [-8.58, 0.83, 35.61], [-8.58, 2.62, 34.46], [-10.04, 1.7, 32.27], [-8.58, 2.63, 30.04], [-8.56, 0.86, 28.83], [-10.02, 1.77, 27.69]], "largest_force_eV_per_A": 0.048}, "notes_on_the_results": {"warnings": ["The joined cell has rearranged, moving an atom of N in CaCN₂ by 1.8 Å, and another search could end elsewhere."]}, "run_times": ["structure search with the learned potential PET-MAD and D3 (192 atoms): 677 s on 16 vCPUs (AMD EPYC).", "r²SCAN+rVV10 potentials and edges of a bulk crystal in our DFT code (4 atoms): 5 s on 16 vCPUs (AMD EPYC).", "HSE06 band edges of a bulk crystal in our DFT code (4 atoms): 8 s on 16 vCPUs (Intel Xeon).", "r²SCAN+rVV10 relaxation of a slab in our DFT code, 5 runs (80 to 192 atoms): 66 to 1,388 s each on 16 vCPUs (Intel Xeon).", "r²SCAN+rVV10 single point of a slab in our DFT code, 5 runs (80 to 192 atoms): 41 to 403 s each on 16 vCPUs (Intel Xeon)."]}